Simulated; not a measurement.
{"formula": "IrSeI", "space_group": "C2/m", "property": "effective masses", "method": {"name": "r²SCAN+rVV10 without spin–orbit coupling or phonons, as the bare bands' conductivity masses, averaged over each edge's carriers at 300 K", "program": "The DFT code and BoltzTraP2 26.3.1", "known_error": "In our tests against HSE06 with spin–orbit coupling, r²SCAN's mean masses were 8% off for the electrons of 12 semiconductors and 13% off for the holes of nine, which were mostly too light."}, "notes": ["The layers lie in the bc plane.", "A carrier's mass is the harmonic mean over directions.", "The distance to the next band is the least at one k-point, among the states within 0.1 eV of the edge.", "Spin–orbit coupling on its heavy atoms can change the masses markedly.", "Coordinates of k are in the reciprocal axes of the conventional cell."], "caution": "The crystal's structure or ground state is in some doubt; see the notes after the results.", "values": {"electron_mass_mₑ": 0.47, "electron_masses_by_direction_mₑ": {"at 5° from c": 0.26, "along b": 0.64, "at 5° from the normal to the bc plane": 1.0}, "electron_mass_within_layers_mₑ": 0.37, "electron_density_of_states_mass_mₑ": 0.97, "effective_density_of_conduction_states_at_300_K_per_cm3": 2.4e+19, "conduction_bottom_at": "zone-boundary point k = (1, 0, −0.5)", "distance_to_the_next_conduction_band_eV": 0.23, "hole_mass_mₑ": 0.9, "hole_masses_by_direction_mₑ": {"at 3° from c": 0.71, "along b": 0.87, "at 3° from the normal to the bc plane": 1.3}, "hole_mass_within_layers_mₑ": 0.78, "hole_density_of_states_mass_mₑ": 2.1, "effective_density_of_valence_states_at_300_K_per_cm3": 7.6e+19, "valence_top_at": "near k = (1, 0, −0.4)", "distance_to_the_next_valence_band_eV": 0.04}, "structure": {"cell": {"a": 13.936, "b": 3.766, "c": 6.703, "beta": 120.42}, "sites": [["Ir", "4i", 0.2486, 0, 0.2324], ["Se", "4i", 0.3533, 0, 0.029], ["I", "4i", 0.1246, 0, 0.4454]], "relaxed_in": "r²SCAN+rVV10", "starting_structure": "a guess, made by putting other elements into a structure that a learned potential had relaxed, and scaling its cell"}, "ground_state": {"method": "r²SCAN+rVV10", "program": "dft", "energy_above_hull_meV_per_atom": 65, "magnetic_order": "none"}, "notes_on_the_results": {"notes": ["The remaining notes are on the crystal's structure and ground state.", "In our tests on compounds of Rh, Ir, Pd, Pt or Au with oxygen or a halogen, so narrow a gap in r²SCAN+rVV10 was typically 45 to 65% narrower than HSE06's, which may itself be too wide."]}, "run_times": {"this_property": ["r²SCAN+rVV10 single point with band energies, 2 runs (6 atoms, 60 k-points): 9 s (bands at 1 k-point) and 18 s (bands at 112 k-points) on 4 vCPUs (Intel Xeon).", "r²SCAN+rVV10 single point with band energies, 4 runs (6 atoms, 60 k-points): from 8 s to 9 s (both of those: bands at 320 k-points) on 16 vCPUs (Intel Xeon), summing to 35 s.", "BoltzTraP2, band interpolation and Boltzmann transport (6 atoms, 4 bands, 628 irreducible k-points): 13 s on 4 vCPUs (AMD EPYC).", "Together these used 12 vCPU-minutes."]}}